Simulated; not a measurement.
{"material": "P6₃/mmc Ru(0001) on Pm-3m KZnF₃(110)", "family": "metals on semiconductors and insulators", "design": {"substrate": "KZnF3", "film": "Ru", "fit": 1}, "method": "One abrupt interface between two stoichiometric slabs in vacuum, at 0 K, with the film strained to the substrate. Indices are on the axes of each space group's standard setting. Each crystal was relaxed beforehand in r²SCAN+rVV10 in VASP. The learned potential PET-MAD ranked its faces and endings, and with D3 chose the arrangement, and but for magnetic metals and some other magnets set the film's thinning and inner displacements and each slab's far face, which DFT holds as they are. r²SCAN+rVV10 in our DFT code (PAW, 480 eV, dipole correction) relaxed up to 6 Å on each side of the interface, and the same atoms of each slab alone, for up to three pairs of endings. The values are those of the pair with the highest work of separation less the cost of its two cuts, which is the potential's less what the bare slabs gain in DFT. Band edges are those of the unstrained bulk crystals in HSE06, plus any spin–orbit shift from r²SCAN in VASP, lined up by the atoms' potentials in each slab's middle, and followed to the interface along any field there.", "check_against_measurements": {"summary": "The barriers were compared with published measurements on 249 pairs, whatever face was measured and with a pair's two barriers related by its measured gap, and were 0.45 eV off for electrons and 0.53 for holes (root mean square), with the largest misses on wide gaps. Their differences between two substrates under one metal beat predicting none, though for electrons only narrowly without the gaps of over 5 eV, but those between two metals on one substrate didn't: they were 0.44 eV off against 0.38, though 70% of those measured at 0.2 eV or more had the right sign. The works were compared with those of 62 pairs, mostly from liquid drops on ceramics or glass and then raised by 28% (the median by which the solid metals' calculated surface energies exceed their liquids' measured surface tensions), and were 0.76 J/m² too high on average, most of all on nitrides, SiC and diamond, and their differences were worse than predicting none (1.04 against 0.54 J/m²). The dipole is unchecked. Where two metals' barriers were calculated to differ by 0.65 eV or more, the measured difference was typically a third of that, so a ranking of metals is the calculation's, and may not hold in real contacts. The 25 electron barriers that were calculated at 0.6 eV or less, with 1.5 eV or more for holes, were 0.5 eV too low on average. About a fifth of the library was added after this comparison: most of its magnets, ordered alloys and semimetals, every crystal of over 24 atoms, and those with Pr, Nd or a noble gas. Eleven electron barriers with those metals, seven of them Cr's, were then 0.77 eV off, or 0.43 without Cr on BN, which was 2.2 eV too low. Three more were stopped unfinished.", "properties": {"electron barrier": {"bar": "missed, with an error in a change of substrate of 0.63 eV, against a bar of 0.40 and 1.31 for predicting no change", "least_change_taken_as_resolved": "0.65 eV"}, "hole barrier": {"bar": "missed, with an error in a change of substrate of 0.80 eV, against a bar of 0.40 and 1.71 for predicting no change", "least_change_taken_as_resolved": "0.8 eV"}}, "failed": {"a barrier's change between two metals on one substrate": "an error of 0.44 eV, against a bar of 0.40 and 0.38 for predicting no change", "work of separation": "an error in a change of 1.04 J/m², against a bar of 0.45 and 0.54 for predicting no change"}}, "known_limit": "Against measurements of liquid metals on crystals with a gap, this method's works of separation did worse than predicting no change. They are those of ideal, clean faces, and can be many times the measured ones, above all on diamond, SiC and nitrides.", "warnings": ["Nothing tests how far the two crystals would react in time, or whether this interface could be grown. Other faces, endings or oxygen contents can give very different values."], "caution": "Some of these results are doubtful; see the notes after them.", "substrate": {"formula": "KZnF3", "space_group": "Pm-3m", "lattice_lengths_A": [4.034, 4.034, 4.034], "face": "(110)", "cells_in_the_ending": 1, "outer_planes_before_relaxing": "F, KZnF at 1.4 Å, F₂ at 2.9 Å (the cut goes through a plane of F₂, and leaves it partly filled, with F)", "on_the_relaxed_bare_face": "each element's outermost atom lies at a depth of 0.0 Å for F, 1.0 Å for K and 1.2 Å for Zn", "hse06_gap_eV": 6.38, "r2scan_rvv10_gap_without_spin_orbit_coupling_eV": 4.61, "spin_orbit_coupling_included": true, "bare_ionisation_energy_eV": 9.14, "bare_electron_affinity_eV": 2.76}, "film": {"formula": "Ru", "space_group": "P6_3/mmc", "lattice_lengths_A": [2.699, 2.699, 4.267], "face": "(0001)", "cells_in_the_ending": 1, "outer_planes_before_relaxing": "Ru, Ru at 2.1 Å", "note": "The lattice lengths are the unstrained crystal's, and the bare levels the strained film's.", "bare_work_function_eV": 5.12}, "fit": "11 cells of Ru(0001) on 3 of KZnF₃(110), with [5-4-10] along [1-11], in 69.1 Å² and 171 atoms; the film is strained by +3.0% and −3.4% in the plane and +0.4% along its normal", "values": {"electron_barrier_eV": 2.44, "hole_barrier_eV": 3.94, "work_of_separation_J_per_m2": 0.8, "shortest_distance_across_A": 2.1, "interface_dipole_eV": -0.08}, "standard_errors": {}, "definitions": {"electron_barrier_eV": "The substrate's conduction edge less the Fermi level.", "hole_barrier_eV": "The Fermi level less the substrate's valence edge.", "work_of_separation_J_per_m2": "The energy to part the interface into two relaxed slabs, with the film still strained.", "shortest_distance_across_A": "The shortest distance between an atom of the substrate and one of the film.", "interface_dipole_eV": "How far joining raises the film's levels against the substrate's, from where a common vacuum level puts them."}, "search": ["the learned potential PET-MAD, with D3's dispersion, relaxed 32 placings, and has a work of separation of 0.74 J/m² for this one", "KZnF₃ ends, before relaxing and in one cell of its face, in F, KZnF at 1.4 Å, F₂ at 2.9 Å (the cut goes through a plane of F₂, and leaves it partly filled, with F)", "Ru ends, before relaxing and in one cell of its face, in Ru, Ru at 2.1 Å"], "other_endings": [], "bonding": "shortest distance across 2.10 Å (Ru–F, the film's atom first); contacts within 1.17 times their covalent radii and 0.7 Å of both atoms' shortest: Ru–F 4.3 per nm² at 2.10–2.15 Å, Ru–Zn 1.4 per nm² at 2.77 Å, Ru–K 4.3 per nm² at 3.37–3.56 Å", "structure": {"cell_A": [[4.034, 5.706, 0.0], [-8.069, 5.706, 0.0], [0.0, 0.0, 46.08]], "symbols": "F K Zn F F F K Zn F F F K Zn F F F K Zn F F F K Zn F F F K Zn F F F K Zn F F F K Zn F F F K Zn F F F K Zn F F F K Zn F F F K Zn F F F K Zn F F F K Zn F F F K Zn F F F K Zn F F F K Zn F F F K Zn F F F K Zn F F F K Zn F F F K Zn F F Ru Ru Ru Ru Ru Ru Ru Ru Ru Ru Ru Ru Ru Ru Ru Ru Ru Ru Ru Ru Ru Ru Ru Ru Ru Ru Ru Ru Ru Ru Ru Ru Ru Ru Ru Ru Ru Ru Ru Ru Ru Ru Ru Ru Ru Ru Ru Ru Ru Ru Ru Ru Ru Ru Ru Ru Ru Ru Ru Ru Ru Ru Ru Ru Ru Ru", "substrate_atoms": 105, "positions_from_the_learned_potential_A": [[-6.05, 4.29, 7.08], [-4.04, 5.52, 8.15], [-2.02, 8.58, 8.29], [-4.04, 8.27, 8.24], [-2.02, 6.98, 9.49], [-2.02, 9.84, 9.84], [-4.03, 8.52, 11.11], [-2.02, 5.7, 11.08], [-4.03, 5.73, 11.08], [-2.02, 9.98, 12.52], [-2.02, 7.13, 12.52], [-4.03, 5.71, 13.94], [-2.02, 8.56, 13.94], [-4.03, 8.56, 13.94], [-2.02, 7.13, 15.37], [-2.02, 9.98, 15.37], [-4.03, 8.56, 16.79], [-2.02, 5.71, 16.79], [-4.03, 5.71, 16.79], [-2.02, 9.98, 18.22], [-2.02, 7.13, 18.22], [-4.03, 5.71, 19.65], [-2.02, 8.56, 19.65], [-4.03, 8.56, 19.65], [-2.02, 7.13, 21.07], [-2.02, 9.98, 21.07], [-4.04, 8.56, 22.42], [-2.02, 5.69, 22.48], [-4.03, 5.75, 22.52], [-2.0, 9.87, 23.79], [-1.99, 7.01, 24.08], [-4.11, 5.64, 25.21], [-2.05, 8.53, 25.32], [-4.05, 8.36, 25.28], [-2.26, 10.15, 26.36], [2.02, 4.29, 7.08], [-4.04, 11.22, 8.15], [2.01, 2.87, 8.29], [-0.0, 2.56, 8.24], [-6.05, 6.98, 9.49], [2.01, 4.13, 9.84], [-0.0, 2.81, 11.11], [-6.05, 5.7, 11.08], [0.0, 0.02, 11.08], [2.02, 4.28, 12.52], [-6.05, 7.13, 12.52], [0.0, 0.0, 13.94], [2.02, 2.85, 13.94], [-0.0, 2.85, 13.94], [-6.05, 7.13, 15.37], [2.02, 4.28, 15.37], [-0.0, 2.85, 16.79], [-6.05, 5.71, 16.79], [0.0, 0.0, 16.79], [2.02, 4.28, 18.22], [-6.05, 7.13, 18.22], [0.0, 0.0, 19.65], [2.02, 2.85, 19.65], [-0.0, 2.85, 19.65], [-6.05, 7.13, 21.07], [2.02, 4.28, 21.07], [0.01, 2.86, 22.44], [-6.05, 5.71, 22.48], [-0.0, 0.05, 22.51], [2.03, 4.18, 23.82], [-6.07, 7.08, 24.06], [0.04, 0.1, 25.15], [2.05, 2.92, 25.43], [0.04, 2.86, 25.36], [2.21, 4.72, 26.34], [-2.02, 4.29, 7.08], [-0.0, 5.52, 8.15], [-2.02, 2.87, 8.29], [-0.0, 8.27, 8.24], [2.02, 6.98, 9.49], [-2.02, 4.13, 9.84], [-0.0, 8.52, 11.11], [2.02, 5.7, 11.08], [0.0, 5.73, 11.08], [-2.02, 4.28, 12.52], [2.02, 7.13, 12.52], [-0.0, 5.71, 13.94], [-2.02, 2.85, 13.94], [0.0, 8.56, 13.94], [2.02, 7.13, 15.37], [-2.02, 4.28, 15.37], [0.0, 8.56, 16.79], [2.02, 5.71, 16.79], [-0.0, 5.71, 16.79], [-2.02, 4.28, 18.22], [2.02, 7.13, 18.22], [-0.0, 5.71, 19.65], [-2.02, 2.85, 19.65], [0.0, 8.56, 19.65], [2.02, 7.13, 21.07], [-2.02, 4.28, 21.07], [-4.02, 2.85, 22.42], [2.02, 5.7, 22.49], [0.01, 5.74, 22.53], [-2.04, 4.14, 23.79], [2.01, 7.09, 24.1], [0.04, 5.68, 25.23], [-2.01, 2.9, 25.41], [-0.03, 8.49, 25.45], [-2.04, 4.65, 26.31], [1.52, 2.4, 39.0], [-4.99, 8.26, 36.94], [1.5, 2.4, 34.79], [-5.0, 8.26, 32.67], [1.5, 2.39, 30.52], [-5.01, 8.21, 28.44], [-6.18, 5.52, 39.0], [-4.63, 5.67, 36.94], [-6.2, 5.51, 34.79], [-4.63, 5.66, 32.67], [-6.22, 5.5, 30.53], [-4.66, 5.68, 28.5], [-4.34, 9.67, 39.0], [-2.79, 9.81, 36.94], [-4.36, 9.66, 34.79], [-2.81, 9.81, 32.67], [-4.37, 9.66, 30.48], [-2.77, 9.82, 28.43], [-3.61, 4.48, 39.0], [-2.06, 4.63, 36.94], [-3.63, 4.47, 34.79], [-2.06, 4.62, 32.67], [-3.62, 4.46, 30.52], [-2.07, 4.63, 28.43], [-1.78, 8.63, 39.0], [-4.26, 3.07, 36.94], [-1.8, 8.62, 34.79], [-4.27, 3.07, 32.67], [-1.81, 8.62, 30.51], [-4.27, 3.04, 28.45], [-3.98, 7.07, 39.0], [-2.43, 7.22, 36.94], [-4.0, 7.07, 34.79], [-2.44, 7.22, 32.67], [-4.01, 7.07, 30.53], [-2.44, 7.22, 28.46], [-1.04, 3.44, 39.0], [0.51, 3.59, 36.94], [-1.06, 3.44, 34.79], [0.5, 3.59, 32.67], [-1.08, 3.43, 30.51], [0.46, 3.57, 28.47], [0.79, 7.59, 39.0], [-1.69, 2.03, 36.94], [0.77, 7.58, 34.79], [-1.7, 2.03, 32.67], [0.76, 7.58, 30.53], [-1.72, 2.01, 28.44], [-1.41, 6.04, 39.0], [0.14, 6.18, 36.94], [-1.43, 6.03, 34.79], [0.13, 6.18, 32.67], [-1.45, 6.02, 30.52], [0.11, 6.19, 28.49], [-0.68, 0.85, 39.0], [-7.19, 6.7, 36.94], [-0.7, 0.84, 34.79], [-7.21, 6.7, 32.67], [-0.71, 0.83, 30.5], [-7.19, 6.72, 28.47], [1.16, 5.0, 39.0], [2.71, 5.15, 36.94], [1.14, 4.99, 34.79], [2.71, 5.14, 32.67], [1.15, 4.98, 30.52], [2.64, 5.14, 28.41]], "relaxed_positions_A": [[-6.05, 4.29, 7.08], [-4.04, 5.52, 8.15], [-2.02, 8.58, 8.29], [-4.04, 8.27, 8.24], [-2.02, 6.98, 9.49], [-2.02, 9.84, 9.84], [-4.03, 8.52, 11.11], [-2.02, 5.7, 11.08], [-4.03, 5.73, 11.08], [-2.02, 9.98, 12.52], [-2.02, 7.13, 12.52], [-4.03, 5.71, 13.94], [-2.02, 8.56, 13.94], [-4.03, 8.56, 13.94], [-2.02, 7.13, 15.37], [-2.02, 9.98, 15.37], [-4.03, 8.56, 16.79], [-2.02, 5.71, 16.79], [-4.03, 5.71, 16.79], [-2.02, 9.98, 18.22], [-2.02, 7.13, 18.22], [-4.03, 5.71, 19.65], [-2.02, 8.56, 19.65], [-4.03, 8.56, 19.65], [-2.02, 7.13, 21.07], [-2.02, 9.98, 21.07], [-4.05, 8.55, 22.46], [-2.02, 5.67, 22.51], [-4.04, 5.76, 22.47], [-2.02, 9.89, 23.8], [-1.99, 7.06, 24.03], [-4.08, 5.63, 25.12], [-2.05, 8.55, 25.36], [-4.05, 8.41, 25.29], [-2.2, 10.25, 26.39], [2.02, 4.29, 7.08], [-4.04, 11.22, 8.15], [2.01, 2.87, 8.29], [-0.0, 2.56, 8.24], [-6.05, 6.98, 9.49], [2.01, 4.13, 9.84], [-0.0, 2.81, 11.11], [-6.05, 5.7, 11.08], [0.0, 0.02, 11.08], [2.02, 4.28, 12.52], [-6.05, 7.13, 12.52], [0.0, 0.0, 13.94], [2.02, 2.85, 13.94], [0.0, 2.85, 13.94], [-6.05, 7.13, 15.37], [2.02, 4.28, 15.37], [0.0, 2.85, 16.79], [-6.05, 5.71, 16.79], [0.0, 0.0, 16.79], [2.02, 4.28, 18.22], [-6.05, 7.13, 18.22], [0.0, 0.0, 19.65], [2.02, 2.85, 19.65], [0.0, 2.85, 19.65], [-6.05, 7.13, 21.07], [2.02, 4.28, 21.07], [-0.03, 2.86, 22.53], [-6.05, 5.71, 22.47], [-0.01, 0.04, 22.46], [2.04, 4.19, 23.81], [-6.07, 7.08, 24.02], [0.01, 0.09, 25.1], [2.04, 2.9, 25.42], [0.06, 2.89, 25.35], [2.19, 4.69, 26.36], [-2.02, 4.29, 7.08], [-0.0, 5.52, 8.15], [-2.02, 2.87, 8.29], [-0.0, 8.27, 8.24], [2.02, 6.98, 9.49], [-2.02, 4.13, 9.84], [-0.0, 8.52, 11.11], [2.02, 5.7, 11.08], [0.0, 5.73, 11.08], [-2.02, 4.28, 12.52], [2.02, 7.13, 12.52], [0.0, 5.71, 13.94], [-2.02, 2.85, 13.94], [0.0, 8.56, 13.94], [2.02, 7.13, 15.37], [-2.02, 4.28, 15.37], [0.0, 8.56, 16.79], [2.02, 5.71, 16.79], [0.0, 5.71, 16.79], [-2.02, 4.28, 18.22], [2.02, 7.13, 18.22], [0.0, 5.71, 19.65], [-2.02, 2.85, 19.65], [0.0, 8.56, 19.65], [2.02, 7.13, 21.07], [-2.02, 4.28, 21.07], [-3.99, 2.84, 22.53], [2.02, 5.72, 22.5], [0.01, 5.74, 22.47], [-2.04, 4.19, 23.83], [2.01, 7.1, 24.09], [0.03, 5.65, 25.13], [-2.01, 2.79, 25.75], [-0.07, 8.55, 25.46], [-2.04, 4.76, 26.31], [1.53, 2.38, 38.95], [-4.98, 8.24, 36.89], [1.51, 2.37, 34.74], [-4.99, 8.24, 32.6], [1.51, 2.37, 30.44], [-5.0, 8.19, 28.41], [-6.17, 5.49, 38.95], [-4.62, 5.64, 36.89], [-6.19, 5.49, 34.74], [-4.62, 5.63, 32.59], [-6.2, 5.48, 30.48], [-4.65, 5.66, 28.46], [-4.34, 9.64, 38.95], [-2.78, 9.79, 36.89], [-4.35, 9.64, 34.74], [-2.8, 9.78, 32.59], [-4.35, 9.63, 30.44], [-2.76, 9.79, 28.41], [-3.6, 4.46, 38.95], [-2.05, 4.61, 36.89], [-3.62, 4.45, 34.74], [-2.06, 4.6, 32.59], [-3.63, 4.43, 30.47], [-2.06, 4.6, 28.4], [-1.77, 8.61, 38.95], [-4.25, 3.05, 36.89], [-1.79, 8.6, 34.74], [-4.26, 3.05, 32.6], [-1.8, 8.59, 30.43], [-4.25, 3.0, 28.4], [-3.97, 7.05, 38.95], [-2.42, 7.2, 36.89], [-3.99, 7.04, 34.74], [-2.42, 7.2, 32.6], [-3.99, 7.04, 30.45], [-2.42, 7.2, 28.42], [-1.03, 3.42, 38.95], [0.52, 3.57, 36.89], [-1.05, 3.41, 34.74], [0.5, 3.56, 32.6], [-1.06, 3.39, 30.44], [0.47, 3.55, 28.43], [0.8, 7.57, 38.95], [-1.68, 2.01, 36.89], [0.78, 7.56, 34.74], [-1.68, 2.01, 32.6], [0.77, 7.56, 30.45], [-1.72, 1.99, 28.39], [-1.4, 6.01, 38.95], [0.15, 6.16, 36.89], [-1.42, 6.01, 34.74], [0.14, 6.15, 32.59], [-1.44, 6.01, 30.46], [0.13, 6.17, 28.46], [-0.67, 0.83, 38.95], [-7.19, 6.68, 36.89], [-0.69, 0.82, 34.74], [-7.2, 6.67, 32.59], [-0.69, 0.81, 30.46], [-7.16, 6.71, 28.43], [1.17, 4.98, 38.95], [2.72, 5.12, 36.89], [1.15, 4.97, 34.74], [2.71, 5.12, 32.59], [1.14, 4.96, 30.47], [2.65, 5.11, 28.41]], "largest_force_eV_per_A": 0.061}, "notes_on_the_results": {"warnings": ["KZnF₃'s bare levels, and so the dipole, are those of its partly filled plane, and may be far from a real surface's. So may the line-up, where the crystals hardly bond."]}, "run_times": ["structure search with the learned potential PET-MAD and D3 (171 atoms): 384 s on 16 vCPUs (AMD EPYC).", "r²SCAN+rVV10 potentials and edges of a bulk crystal in our DFT code (5 atoms): 6 s on 16 vCPUs (AMD EPYC).", "HSE06 band edges of a bulk crystal in our DFT code (5 atoms): 7 s on 16 vCPUs (AMD EPYC).", "r²SCAN+rVV10 relaxation of a slab in our DFT code, 3 runs (66 to 171 atoms): 34 to 711 s each on 16 vCPUs (AMD EPYC).", "r²SCAN+rVV10 single point of a slab in our DFT code (171 atoms): 310 s on 60 vCPUs (AMD EPYC).", "r²SCAN+rVV10 single point of a slab in our DFT code, 2 runs (66 to 105 atoms): 60 to 188 s each on 16 vCPUs (AMD EPYC, Intel Xeon)."]}